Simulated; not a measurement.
{"formula": "MgZr5Sn3", "space_group": "P6_3/mcm", "property": "Bader charges", "method": {"name": "r²SCAN, with Bader's analysis of the density", "program": "our DFT code", "known_error": "In our tests on over 100 crystals, our DFT code's and VASP's mean charges of an element differed by 0.01 e in the median, and by about 0.3 e at most, in perchlorates, where our DFT code's match a calculation with all the electrons."}, "notes": ["A Bader charge is not an oxidation state: in a salt it's usually smaller, and in an alloy it also counts how the atoms share the space.", "Our own script averages the atoms' charges, and gives any maximum of the density on a bond between two like atoms of a non-metal or metalloid to those atoms.", "Electrons between the atoms, as in an electride, count as an atom's unless the density has a maximum there.", "The values leave out spin–orbit coupling."], "caution": "Some of these results are doubtful; see the notes after them.", "values": {"mean_charges_e": {"Mg": null, "Zr": 0.89, "Sn": -1.68}, "mean_basin_volumes_Å3": {"Mg": 9.4, "Zr": 18.7, "Sn": 30.4}, "electrons_outside_the_atoms_per_formula_unit": null}, "structure": {"cell": {"a": 8.731, "c": 5.972}, "sites": [["Mg", "2b", 0, 0, 0], ["Zr", "4d", "1/3", "2/3", 0], ["Zr", "6g", 0.29, 0, 0.25], ["Sn", "6g", 0.6279, 0, 0.25]], "relaxed_in": "r²SCAN", "starting_structure": "a guess, made by putting other elements into another crystal's structure, and relaxing or resizing it with learned potentials"}, "ground_state": {"method": "r²SCAN", "program": "our DFT code", "energy_above_hull_meV_per_atom": 56, "magnetic_order": "ferromagnetic", "kind_of_order_is_decided_in_this_method": false}, "notes_on_the_results": {"notes": ["The density has maxima away from the nuclei, whose 0.42 electrons per formula unit belong to no atom.", "Some are so faint that a small change of the density could remove them. Mg has +1.02 e with them and about +0.60 without, so its charge is not settled.", "The remaining notes are on the crystal's structure and ground state.", "DFT often gives a metal weak moments that the real one lacks, so this one's may not be real."]}, "run_times": {"this_property": ["Our DFT code, r²SCAN single point with Bader charges (18 atoms, 324 k-points, spin-polarised): 1.7 min on 16 vCPUs (Intel Xeon)."]}}